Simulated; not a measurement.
{"formula": "LaCuSeS", "space_group": "P2_1/c", "property": "effective masses", "method": {"name": "r²SCAN without spin–orbit coupling or phonons, as the bare bands' conductivity masses, averaged over each edge's carriers at 300 K", "program": "The DFT code and BoltzTraP2 26.3.1", "known_error": "In our tests against HSE06 with spin–orbit coupling, r²SCAN's mean masses were 8% off for the electrons of 12 semiconductors and 13% off for the holes of nine, which were mostly too light."}, "notes": ["A carrier's mass is the harmonic mean over directions.", "The distance to the next band is the least at one k-point, among the states within 0.1 eV of the edge.", "The remaining notes are on the crystal's structure and ground state.", "r²SCAN puts Cu's and Ag's filled d levels too high, so such a compound's gap is typically 0.6 to 1.1 eV too narrow, and can close."], "structure": {"cell": {"a": 6.519, "b": 7.499, "c": 7.166, "beta": 96.47}, "sites": [["La", "4e", 0.1724, 0.0437, 0.2898], ["Cu", "4e", 0.4302, 0.6626, 0.4551], ["Se", "4e", 0.396, 0.1101, 0.7237], ["S", "4e", 0.0935, 0.7267, 0.4999]], "relaxed_in": "r²SCAN", "starting_structure": "a guess, made by putting other elements into another crystal's structure, and relaxing or resizing it with learned potentials"}, "values": {"electron_mass_mₑ": 0.48, "electron_masses_by_direction_mₑ": {"at 19° from the normal to the ab plane": 0.3, "along b": 0.43, "at 19° from a": 1.7}, "electron_density_of_states_mass_mₑ": 0.56, "effective_density_of_conduction_states_at_300_K_per_cm3": 1.1e+19, "conduction_bottom_at": "Γ", "distance_to_the_next_conduction_band_eV": 0.87, "hole_mass_mₑ": 0.54, "hole_masses_by_direction_mₑ": {"at 7° from [101]": 0.25, "at 12° from [10−1]": 1.0, "along b": 1.5}, "hole_density_of_states_mass_mₑ": 0.68, "effective_density_of_valence_states_at_300_K_per_cm3": 1.4e+19, "valence_top_at": "Γ", "distance_to_the_next_valence_band_eV": 0.05}, "ground_state": {"method": "r²SCAN", "program": "dft", "energy_above_hull_meV_per_atom": 0, "magnetic_order": "none"}, "run_times": {"this_property": ["r²SCAN single point with band energies, 6 runs (16 atoms, 36 k-points): from 13 s (bands at 53 k-points) to 31 s (bands at 320 k-points) on 16 vCPUs (AMD EPYC), summing to 2.4 min.", "BoltzTraP2, band interpolation and Boltzmann transport (16 atoms, 4 bands, 648 irreducible k-points): 20 s on 4 vCPUs (AMD EPYC).", "Together these used 40 vCPU-minutes."]}}